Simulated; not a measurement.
{"material": "P6₃/mmc Ru(0001) on C2/c Nb₂O₅(100)", "family": "metals on semiconductors and insulators", "design": {"substrate": "Nb2O5", "film": "Ru", "fit": 1}, "method": "One abrupt interface between two stoichiometric slabs in vacuum, at 0 K, with the film strained to the substrate. Indices are on the axes of each space group's standard setting. Each crystal was relaxed beforehand in r²SCAN+rVV10 in VASP. The learned potential PET-MAD ranked its faces and endings, and with D3 chose the arrangement, and but for magnetic metals and some other magnets set the film's thinning and inner displacements and each slab's far face, which DFT holds as they are. r²SCAN+rVV10 in our DFT code (PAW, 480 eV, dipole correction) relaxed up to 6 Å on each side of the interface, and the same atoms of each slab alone, for up to three pairs of endings. The values are those of the pair with the highest work of separation less the cost of its two cuts, which is the potential's less what the bare slabs gain in DFT. Band edges are those of the unstrained bulk crystals in HSE06, plus any spin–orbit shift from r²SCAN in VASP, lined up by the atoms' potentials in each slab's middle, and followed to the interface along any field there.", "check_against_measurements": {"summary": "The barriers were compared with published measurements on 249 pairs, whatever face was measured and with a pair's two barriers related by its measured gap, and were 0.45 eV off for electrons and 0.53 for holes (root mean square), with the largest misses on wide gaps. Their differences between two substrates under one metal beat predicting none, though for electrons only narrowly without the gaps of over 5 eV, but those between two metals on one substrate didn't: they were 0.44 eV off against 0.38, though 70% of those measured at 0.2 eV or more had the right sign. The works were compared with those of 62 pairs, mostly from liquid drops on ceramics or glass and then raised by 28% (the median by which the solid metals' calculated surface energies exceed their liquids' measured surface tensions), and were 0.76 J/m² too high on average, most of all on nitrides, SiC and diamond, and their differences were worse than predicting none (1.04 against 0.54 J/m²). The dipole is unchecked. Where two metals' barriers were calculated to differ by 0.65 eV or more, the measured difference was typically a third of that, so a ranking of metals is the calculation's, and may not hold in real contacts. The 25 electron barriers that were calculated at 0.6 eV or less, with 1.5 eV or more for holes, were 0.5 eV too low on average. About a fifth of the library was added after this comparison: most of its magnets, ordered alloys and semimetals, every crystal of over 24 atoms, and those with Pr, Nd or a noble gas. Eleven electron barriers with those metals, seven of them Cr's, were then 0.77 eV off, or 0.43 without Cr on BN, which was 2.2 eV too low. Three more were stopped unfinished.", "properties": {"electron barrier": {"bar": "missed, with an error in a change of substrate of 0.63 eV, against a bar of 0.40 and 1.31 for predicting no change", "least_change_taken_as_resolved": "0.65 eV"}, "hole barrier": {"bar": "missed, with an error in a change of substrate of 0.80 eV, against a bar of 0.40 and 1.71 for predicting no change", "least_change_taken_as_resolved": "0.8 eV"}}, "failed": {"a barrier's change between two metals on one substrate": "an error of 0.44 eV, against a bar of 0.40 and 0.38 for predicting no change", "work of separation": "an error in a change of 1.04 J/m², against a bar of 0.45 and 0.54 for predicting no change"}}, "known_limit": "Against measurements of liquid metals on crystals with a gap, this method's works of separation did worse than predicting no change. They are those of ideal, clean faces, and can be many times the measured ones, above all on diamond, SiC and nitrides. Our DFT code often warns that a k-mesh, which is shifted off Γ, lacks the crystal's symmetry. For 107 bulk crystals with that warning, the HSE06 gaps were within 0.1 eV of VASP's. Its effect on the slabs is untested.", "warnings": ["Nothing tests how far the two crystals would react in time, or whether this interface could be grown. Other faces, endings or oxygen contents can give very different values."], "caution": "Some of these results are doubtful; see the notes after them.", "substrate": {"formula": "Nb2O5", "space_group": "C2/c", "lattice_lengths_A": [12.77, 4.868, 5.545], "face": "(100)", "cells_in_the_ending": 1, "outer_planes_before_relaxing": "O₂, Nb₂ at 0.8 Å, O₂ at 1.2 Å, O₂ at 2.5 Å", "on_the_relaxed_bare_face": "each element's outermost atom lies at a depth of 0.0 Å for O and 0.8 Å for Nb", "hse06_gap_eV": 4.11, "r2scan_rvv10_gap_without_spin_orbit_coupling_eV": 3.09, "spin_orbit_coupling_included": true, "bare_ionisation_energy_eV": 8.83, "bare_electron_affinity_eV": 4.73}, "film": {"formula": "Ru", "space_group": "P6_3/mmc", "lattice_lengths_A": [2.699, 2.699, 4.267], "face": "(0001)", "cells_in_the_ending": 1, "outer_planes_before_relaxing": "Ru, Ru at 2.1 Å", "note": "The lattice lengths are the unstrained crystal's, and the bare levels the strained film's.", "bare_work_function_eV": 5.0}, "fit": "4 cells of Ru(0001) on 1 of Nb₂O₅(100), with [1-100] along [010], in 27.0 Å² and 66 atoms; the film is strained by +4.1% and +2.7% in the plane and −1.5% along its normal", "values": {"electron_barrier_eV": 0.42, "hole_barrier_eV": 3.69, "work_of_separation_J_per_m2": 1.89, "shortest_distance_across_A": 2.03, "interface_dipole_eV": -0.14}, "standard_errors": {}, "definitions": {"electron_barrier_eV": "The substrate's conduction edge less the Fermi level.", "hole_barrier_eV": "The Fermi level less the substrate's valence edge.", "work_of_separation_J_per_m2": "The energy to part the interface into two relaxed slabs, with the film still strained.", "shortest_distance_across_A": "The shortest distance between an atom of the substrate and one of the film.", "interface_dipole_eV": "How far joining raises the film's levels against the substrate's, from where a common vacuum level puts them."}, "search": ["the learned potential PET-MAD, with D3's dispersion, relaxed 32 placings, and has a work of separation of 1.95 J/m² for this one", "Nb₂O₅ ends, before relaxing and in one cell of its face, in O₂, Nb₂ at 0.8 Å, O₂ at 1.2 Å, O₂ at 2.5 Å", "Ru ends, before relaxing and in one cell of its face, in Ru, Ru at 2.1 Å"], "other_endings": [], "bonding": "shortest distance across 2.03 Å (Ru–O, the film's atom first); contacts within 1.17 times their covalent radii and 0.7 Å of both atoms' shortest: Ru–O 14.8 per nm² at 2.03–2.23 Å, Ru–Nb 7.4 per nm² at 2.73 Å", "structure": {"cell_A": [[4.868, 0.0, 0.0], [0.0, 5.545, 0.0], [0.0, 0.0, 43.2]], "symbols": "O O Nb Nb O O O O O O Nb Nb O O O O Nb Nb O O O O O O Nb Nb O O O O Nb Nb O O O O O O Nb Nb O O Ru Ru Ru Ru Ru Ru Ru Ru Ru Ru Ru Ru Ru Ru Ru Ru Ru Ru Ru Ru Ru Ru Ru Ru", "substrate_atoms": 42, "positions_from_the_learned_potential_A": [[0.14, 5.12, 6.77], [4.73, 2.35, 6.77], [1.08, 3.54, 7.57], [3.78, 0.77, 7.57], [2.33, 2.12, 7.55], [2.54, 4.9, 7.55], [4.35, 0.87, 9.36], [0.51, 3.64, 9.36], [2.71, 2.78, 10.69], [2.15, 0.01, 10.69], [3.68, 1.32, 11.1], [1.18, 4.09, 11.1], [4.52, 4.97, 11.9], [0.35, 2.2, 11.9], [2.79, 1.14, 12.99], [2.08, 3.91, 12.99], [3.61, 4.81, 13.81], [1.26, 2.03, 13.81], [4.59, 3.34, 14.19], [0.28, 0.57, 14.19], [1.95, 2.5, 15.53], [2.92, 5.27, 15.53], [0.28, 4.43, 16.87], [4.59, 1.66, 16.87], [1.26, 2.97, 17.25], [3.61, 0.19, 17.25], [2.08, 1.09, 18.07], [2.79, 3.86, 18.07], [0.36, 2.81, 19.19], [4.5, 0.04, 19.19], [1.2, 0.89, 19.92], [3.67, 3.67, 19.94], [2.1, 4.95, 20.37], [2.76, 2.18, 20.37], [4.18, 4.15, 21.77], [0.67, 1.38, 21.75], [2.89, 0.55, 23.88], [2.24, 3.18, 23.87], [3.72, 4.36, 23.57], [1.2, 1.5, 23.53], [4.67, 2.62, 24.12], [0.5, 5.27, 24.07], [0.98, 0.76, 36.43], [0.16, 2.14, 34.42], [0.98, 0.75, 32.3], [0.15, 2.15, 30.23], [0.99, 0.79, 28.12], [0.1, 2.25, 26.11], [0.98, 3.53, 36.43], [0.16, 4.91, 34.42], [0.98, 3.53, 32.3], [0.15, 4.92, 30.22], [0.99, 3.56, 28.13], [0.22, 4.98, 26.1], [3.42, 2.14, 36.43], [2.6, 3.53, 34.42], [3.41, 2.14, 32.3], [2.6, 3.52, 30.23], [3.39, 2.11, 28.12], [2.52, 3.43, 26.05], [3.42, 4.91, 36.43], [2.6, 0.75, 34.42], [3.41, 4.91, 32.3], [2.6, 0.74, 30.23], [3.4, 4.88, 28.1], [2.65, 0.71, 26.06]], "relaxed_positions_A": [[0.14, 5.12, 6.77], [4.73, 2.35, 6.77], [1.08, 3.54, 7.57], [3.78, 0.77, 7.57], [2.33, 2.12, 7.55], [2.54, 4.9, 7.55], [4.35, 0.87, 9.36], [0.51, 3.64, 9.36], [2.71, 2.78, 10.69], [2.15, 0.01, 10.69], [3.68, 1.32, 11.1], [1.18, 4.09, 11.1], [4.52, 4.97, 11.9], [0.35, 2.2, 11.9], [2.79, 1.14, 12.99], [2.08, 3.91, 12.99], [3.61, 4.81, 13.81], [1.26, 2.03, 13.81], [4.59, 3.34, 14.19], [0.28, 0.57, 14.19], [1.95, 2.5, 15.53], [2.92, 5.27, 15.53], [0.28, 4.43, 16.87], [4.59, 1.66, 16.87], [1.26, 2.97, 17.25], [3.61, 0.19, 17.25], [2.08, 1.09, 18.07], [2.79, 3.86, 18.07], [0.35, 2.81, 19.17], [4.49, 0.02, 19.17], [1.19, 0.91, 19.9], [3.7, 3.69, 20.05], [2.12, 4.98, 20.37], [2.72, 2.2, 20.4], [4.2, 4.14, 21.79], [0.51, 1.41, 21.63], [2.9, 0.63, 23.82], [2.25, 3.19, 23.75], [3.73, 4.44, 23.71], [1.22, 1.57, 23.35], [4.7, 2.58, 24.07], [0.57, 5.34, 23.95], [1.0, 0.8, 36.32], [0.17, 2.18, 34.31], [0.99, 0.8, 32.19], [0.17, 2.19, 30.11], [1.0, 0.82, 28.02], [0.14, 2.29, 26.05], [1.0, 3.57, 36.32], [0.17, 4.96, 34.31], [0.99, 3.57, 32.19], [0.17, 4.98, 30.1], [0.99, 3.62, 28.02], [0.26, 5.0, 25.98], [3.43, 2.18, 36.32], [2.61, 3.57, 34.31], [3.42, 2.18, 32.19], [2.61, 3.57, 30.09], [3.41, 2.16, 28.0], [2.53, 3.43, 25.94], [3.43, 4.96, 36.32], [2.61, 0.8, 34.31], [3.42, 4.96, 32.19], [2.62, 0.79, 30.11], [3.42, 4.93, 28.0], [2.63, 0.76, 26.0]], "largest_force_eV_per_A": 0.074}, "notes_on_the_results": {"warnings": ["Alone, the slab of Nb₂O₅ has states deep in its gap, as a face that isn't fully reconstructed does. Its bare levels, the dipole and the work may therefore be far from a real surface's, and so may the line-up where the crystals hardly bond."]}, "run_times": ["structure search with the learned potential PET-MAD and D3 (66 atoms): 108 s on 16 vCPUs (AMD EPYC).", "r²SCAN+rVV10 potentials and edges of a bulk crystal in our DFT code (14 atoms): 8 s on 16 vCPUs (Intel Xeon).", "HSE06 band edges of a bulk crystal in our DFT code (14 atoms): 19 s on 16 vCPUs (Intel Xeon).", "r²SCAN+rVV10 relaxation of a slab in our DFT code, 3 runs (24 to 66 atoms): 42 to 544 s each on 16 vCPUs (Intel Xeon).", "r²SCAN+rVV10 single point of a slab in our DFT code, 3 runs (24 to 66 atoms): 43 to 255 s each on 16 vCPUs (Intel Xeon)."]}